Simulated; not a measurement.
{"series": "Single impacts of F on bare TiN(100), along the normal, aimed at point 1 of an evenly scattered sequence", "what_changes": "the impact's energy", "about": "These values are gathered from the members' own records, and the series may have further members that aren't given here. A pair of members is compared in the methods that have both. The methods disagree on it if two put it in opposite orders, each by more than any stated margin, and it's otherwise too close to tell if one is within that margin. Signs are counted likewise. A percentage is null where the mean size is within the margin. Agreement between methods doesn't show that they're right.", "quantities": [{"quantity": "the share of its energy that the projectile takes away, in %", "methods_and_checks": ["Each value is from one trajectory of a neutral atom into a slab at rest, by Born–Oppenheimer dynamics in VASP in the functional that is named. It hasn't been checked against measurements. The periodic cells are small, which can change what leaves and the damage. Such cells were tested against much larger ones with Ar, on a learned potential. Where either cell lost an atom off its top, both lost as many in about 70%. The counts of broken bonds differed by 28% of their mean. Bonds are judged by distance."], "members": [{"member": "5 eV", "note": "In r²SCAN: The F stays, and once relaxed lies 2.0 Å above the host's top, bonded to 1 Ti (1.83 Å). Nothing leaves within 310 fs. Once relaxed, the slab's remaining atoms are within 0.4 Å of their places, and no bond between them is broken or new. Its own record lists a doubt.", "r²SCAN": 0.0}, {"member": "25 eV", "note": "In r²SCAN: The F stays, and once relaxed lies 2.0 Å above the host's top, bonded to 1 Ti (1.82 Å). Nothing leaves within 408 fs. Once relaxed, the slab's remaining atoms are within 0.4 Å of their places, and no bond between them is broken or new.", "r²SCAN": 0.0}]}, {"quantity": "the projectile's greatest depth beneath the host's highest atom, in Å", "methods_and_checks": ["Each value is from one trajectory of a neutral atom into a slab at rest, by Born–Oppenheimer dynamics in VASP in the functional that is named. It hasn't been checked against measurements."], "members": [{"member": "5 eV", "note": "Its own record lists a doubt.", "r²SCAN": -0.85}, {"member": "25 eV", "r²SCAN": 0.16}]}, {"quantity": "the greatest kinetic energy of any of the slab's atoms, in eV", "methods_and_checks": ["Each value is from one trajectory of a neutral atom into a slab at rest, by Born–Oppenheimer dynamics in VASP in the functional that is named. It hasn't been checked against measurements."], "members": [{"member": "5 eV", "note": "Its own record lists a doubt.", "r²SCAN": 2.63}, {"member": "25 eV", "r²SCAN": 7.29}]}, {"quantity": "the potential energy at the step with the greatest force on the projectile, in eV", "methods_and_checks": ["Single points in VASP on structures from one r²SCAN trajectory for each member, counted from the slab at rest and the projectile far away. All the methods share those structures, and what an impact leaves is partly chance, so their agreement doesn't make a jump between members a trend. No such energy has been checked against a measurement."], "members": [{"member": "5 eV", "note": "Its own record lists a doubt.", "r²SCAN": 1.96, "r²SCAN+rVV10": 1.85, "PBEsol": 1.45, "RPBE": 2.71}, {"member": "25 eV", "r²SCAN": 11.07, "r²SCAN+rVV10": 10.95, "PBEsol": 10.14, "RPBE": 11.72}], "agreement": {"margin": 0.2, "all methods": {"on_each_member's_sign": {"agree": 2, "disagree": 0}, "on_each_pair's_order": {"agree": 1, "disagree": 0}}, "r²SCAN+rVV10 against r²SCAN": {"on_each_member's_sign": {"agree": 2, "disagree": 0}, "on_each_pair's_order": {"agree": 1, "disagree": 0}, "mean_difference": -0.115, "mean_absolute_difference_as_percent_of_the_mean_size": 1.8, "mean_absolute_difference_in_changes_between_members_as_percent_of_their_mean_size": 0.1}, "PBEsol against r²SCAN": {"on_each_member's_sign": {"agree": 2, "disagree": 0}, "on_each_pair's_order": {"agree": 1, "disagree": 0}, "mean_difference": -0.72, "mean_absolute_difference_as_percent_of_the_mean_size": 11.1, "mean_absolute_difference_in_changes_between_members_as_percent_of_their_mean_size": 4.6}, "RPBE against r²SCAN": {"on_each_member's_sign": {"agree": 2, "disagree": 0}, "on_each_pair's_order": {"agree": 1, "disagree": 0}, "mean_difference": 0.7, "mean_absolute_difference_as_percent_of_the_mean_size": 10.7, "mean_absolute_difference_in_changes_between_members_as_percent_of_their_mean_size": 1.1}}}, {"quantity": "the lasting energy of the relaxed slab and of all that left it, in eV", "methods_and_checks": ["Single points in VASP on structures from one r²SCAN trajectory for each member, counted from the slab at rest and the projectile far away. All the methods share those structures, and what an impact leaves is partly chance, so their agreement doesn't make a jump between members a trend. No such energy has been checked against a measurement. The periodic cells are small, which can change what leaves and the damage. Such cells were tested against much larger ones with Ar, on a learned potential. Where either cell lost an atom off its top, both lost as many in about 70%. The counts of broken bonds differed by 28% of their mean. Bonds are judged by distance."], "members": [{"member": "5 eV", "note": "One k-point couples the damage to its periodic images, so each method's value includes -0.01 eV, by which a shifted 2×2 mesh changes r²SCAN's on the same structures. Its own record lists a doubt.", "r²SCAN": -5.39, "r²SCAN+rVV10": -5.43, "PBEsol": -5.48, "RPBE": -5.04}, {"member": "25 eV", "note": "One k-point couples the damage to its periodic images, so each method's value includes -0.01 eV, by which a shifted 2×2 mesh changes r²SCAN's on the same structures.", "r²SCAN": -5.39, "r²SCAN+rVV10": -5.44, "PBEsol": -5.48, "RPBE": -5.03}], "agreement": {"margin": 0.3, "all methods": {"on_each_member's_sign": {"agree": 2, "disagree": 0}, "on_each_pair's_order": {"agree": 0, "disagree": 0, "too_close_to_tell": 1}}, "r²SCAN+rVV10 against r²SCAN": {"on_each_member's_sign": {"agree": 2, "disagree": 0}, "on_each_pair's_order": {"agree": 0, "disagree": 0, "too_close_to_tell": 1}, "mean_difference": -0.045, "mean_absolute_difference_as_percent_of_the_mean_size": 0.8, "mean_absolute_difference_in_changes_between_members_as_percent_of_their_mean_size": null}, "PBEsol against r²SCAN": {"on_each_member's_sign": {"agree": 2, "disagree": 0}, "on_each_pair's_order": {"agree": 0, "disagree": 0, "too_close_to_tell": 1}, "mean_difference": -0.09, "mean_absolute_difference_as_percent_of_the_mean_size": 1.7, "mean_absolute_difference_in_changes_between_members_as_percent_of_their_mean_size": null}, "RPBE against r²SCAN": {"on_each_member's_sign": {"agree": 2, "disagree": 0}, "on_each_pair's_order": {"agree": 0, "disagree": 0, "too_close_to_tell": 1}, "mean_difference": 0.355, "mean_absolute_difference_as_percent_of_the_mean_size": 6.6, "mean_absolute_difference_in_changes_between_members_as_percent_of_their_mean_size": null}}}]}